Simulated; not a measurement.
{"reaction": "Ga(C2H5)3 + BH3 → GaH(C2H5)2 + BH2CH2CH3", "what": "Exchange of ligands in the gas: C2H5 on Ga changes places with H on the B of BH3.", "about": "One reaction of two uncharged molecules in the gas. The first is a precursor for atomic layer or chemical vapour deposition, a fragment of one or the product of its earlier exchanges, and the other a co-reactant, etchant, by-product or radical that it may meet. Such reactions run where doses overlap, and are only analogues of those on a surface. The reaction was listed by rule, so the same pair may react faster in another way, and its molecules may never have been made. Each is taken as a monomer, though some, such as BH3 and many of Al's, dimerise. Formulas show which atoms are joined, and no multiple bonds.", "method": {"program": "PySCF 2.15.1, in Gaussian basis sets with density fitting. Elements beyond Kr have scalar-relativistic core potentials, and lighter ones no relativity.", "search": "The learned potential OrbMol-v2 searched each molecule's shapes, conformers and spins. It sought the path from random guesses with the bonds half made, and by drawing the free molecules together, and followed each saddle down on both sides. Isomers of one complex are taken to interconvert freely.", "structures": "The lowest few forms of each molecule and the lowest path's saddles were relaxed in ωB97X-D3(BJ), in def2-TZVP with def2-SVP on C and H. So were that path's intermediates, and the reactants' complex and the deepest one where the potential binds them by over 34 kJ/mol, in one whole spin. That functional also gave the harmonic vibrations (by finite differences), the dipoles, the Mayer bond orders and the Hirshfeld charges, whose free atoms are spherical, spin-restricted Hartree–Fock ones.", "energies": "Single points on those structures in def2-TZVPD, with no counterpoise correction. ωB97M-V is the main method, and each molecule has the spin that is lowest in it. Open shells are unrestricted, and so is a singlet saddle, pair's complex or molecule with a partly filled d shell, where ωB97X-D3(BJ) finds that lower. Those states were tested for stability only in that functional, from which the others start. The d⁰ molecules of Cr, Ru and Os were tested too, unless a doubt says otherwise, but are taken as open shells only where all four functionals prefer that by 8 kJ/mol or more, since exact exchange favours it. Other singlet molecules are restricted and untested. r²SCAN has no exact exchange, and usually puts barriers too low. Spin–orbit coupling is left out, but for the levels of free O, OH and halogen atoms, which are from separate first-order PBE0 runs in our DFT code.", "CCSD(T)": "On restricted Hartree–Fock orbitals with a frozen core, in def2-TZVPP, plus MP2's change on going to def2-QZVPP. It isn't extrapolated to a complete basis. Transition metals' outer s and p shells, and the d shells of Ga to Br and In to I, are correlated in these valence bases with no counterpoise correction, which overbinds their saddles and complexes (by up to 26 kJ/mol, or 39%, in a few tests in MP2).", "thermal_terms": "Ideal gases at 1 bar, of rigid rotors with unscaled harmonic vibrations, each in one conformer. The entropy of modes under about 100 cm⁻¹ is damped by Grimme's formula. All the methods share these terms.", "rates": "Transition-state theory from the free reactants over each saddle, with Eckart's tunnelling. That is in series with their meeting, as hard spheres 5 Å across, and with the products' parting, by detailed balance with such a meeting (or for a single product, with its falling apart at kT/h). They're forward rates, in the limit of high pressure, with any complex in a steady state. An error of 10 kJ/mol changes one eightfold at 300 °C. The shared entropies' error can be tenfold too, and isn't in the spread."}, "known_errors": ["Against measurements on small molecules, ωB97M-V missed three of our five marks. Its reaction enthalpies are off by 7 kJ/mol on average (8%) in 27 cases with no transition metal, which passed, and by 20 (24%) in 14 with one, which missed. Its 16 rates of abstraction are off threefold on average, which passed. Its 12 other rates are off twentyfold, and their changes between like cases by 106%, which missed. The worst are its only two of transition metals: Ti(NMe2)4 with NH3 is ten million times too slow, for no known reason, and Fe(CO)4 with H2, which changes spin, 20,000 times too fast. Its 20 activation energies are off by 7 kJ/mol (42%), which missed. In that order CCSD(T), which lacks that Ti case, is off by 6%, 16%, elevenfold, eightfold and 21%. Four more cases have no calculated rate. Nearly all the rates are of silanes and germanes, and none is of Mo, W, Ru, Rh or Ir, nor of an exchange between centres, a silylation, an addition to an oxo or a transfer of O.", "In 47 random cases with a rate, most of them small, a separate search from other random starts gave one over ten times higher in 1 (2%), by 300,000 times, and over ten times lower in 2.", "DFT refines only the potential's lowest saddle for a stage, unless that fails. "], "molecules": {"Ga(C2H5)3": {"spin": "singlet", "reacting_bonds": ["Ga–C 1.98 Å, order 1.01"], "charges_e": ["Ga +0.50"], "dipole_D": 0.0, "symmetry_number": 3}, "BH3": {"spin": "singlet", "reacting_bonds": ["B–H 1.20 Å, order 0.98"], "charges_e": ["B +0.18"], "dipole_D": 0.0, "symmetry_number": 6}, "GaH(C2H5)2": {"spin": "singlet", "reacting_bonds": ["Ga–H 1.58 Å, order 0.95"], "charges_e": ["Ga +0.46"], "dipole_D": 0.68, "symmetry_number": 1}, "BH2CH2CH3": {"spin": "singlet", "reacting_bonds": ["B–C 1.56 Å, order 1.10"], "charges_e": ["B +0.17"], "dipole_D": 0.69, "symmetry_number": 1}}, "reaction_enthalpy_at_298_K_kJ_mol": {"ωB97M-V": -31.1, "PW6B95-D3(BJ)": -31.9, "PBE0-D3(BJ)": -33.4, "r²SCAN-D4": -33.2, "CCSD(T)": -20.6, "range": "12.8 kJ/mol, 43% of their mean size", "signs": "agree"}, "of_which_zero_point_kJ_mol": 1.5, "reaction_entropy_at_298_K_J_mol_K": 38.2, "ωB97M-V_reaction_free_energy_at_1_bar_kJ_mol": {"100 °C": -45.9, "200 °C": -50.5, "300 °C": -55.2, "400 °C": -60.0}, "paths": [{"whole_spin": "singlet", "tries": 100, "path": "The lowest found. A lower one may exist.", "stages": [{"no_barrier": "On the potential the free reactants can fall together into an intermediate with both the old and the new bonds with no barrier. ωB97X-D3(BJ) single points at 22 places on that approach, from +4 to -135 kJ/mol over those molecules in their lowest spins, show none over 4 kJ/mol, though one between two of them wouldn't show, and that functional and basis tend to bind more than ωB97M-V does."}, {"no_barrier": "On the potential the free products can fall together into an intermediate with both the old and the new bonds with no barrier. ωB97X-D3(BJ) single points at 25 places on that approach, from +3 to -112 kJ/mol over those molecules in their lowest spins, show none over 4 kJ/mol, though one between two of them wouldn't show, and that functional and basis tend to bind more than ωB97M-V does."}], "lowest_complexes_found": [{"what": "the products' complex", "enthalpy_over_the_free_reactants_at_298_K_kJ_mol": {"ωB97M-V": -147.9, "PW6B95-D3(BJ)": -158.8, "PBE0-D3(BJ)": -166.8, "r²SCAN-D4": -164.9, "range": "18.9 kJ/mol, 12% of their mean size", "signs": "agree"}, "entropy_at_298_K_J_mol_K": -155.0, "parting": ["Ga–C 3.31 Å, order 0.00", "B–H 1.30 Å, order 0.53"], "forming": ["Ga–H 1.78 Å, order 0.41", "B–C 1.60 Å, order 1.11"], "other_bonds_between_the_two": ["Ga–B 2.22 Å, order 0.34", "Ga–H 1.79 Å, order 0.42"], "charge_on_the_first_reactants_atoms_e": 0.18}, {"what": "an intermediate with both the old and the new bonds", "enthalpy_over_the_free_reactants_at_298_K_kJ_mol": {"ωB97M-V": -117.5, "PW6B95-D3(BJ)": -127.8, "PBE0-D3(BJ)": -134.4, "r²SCAN-D4": -133.5, "range": "16.9 kJ/mol, 13% of their mean size", "signs": "agree"}, "entropy_at_298_K_J_mol_K": -159.9, "parting": ["Ga–C 2.31 Å, order 0.30", "B–H 1.30 Å, order 0.48"], "forming": ["Ga–H 1.74 Å, order 0.46", "B–C 1.68 Å, order 0.84"], "other_bonds_between_the_two": ["Ga–B 2.24 Å, order 0.30"], "charge_on_the_first_reactants_atoms_e": 0.27}]}], "rates": {"no_saddle": "The methods enter only by the reaction's free energy, so their agreement says nothing of the rate's error.", "°C": [100, 200, 300, 400], "log10_rate_constant_cm3_per_molecule_and_s": {"hard spheres": [-9.2, -9.2, -9.1, -9.1]}, "ωB97M-V_log10_chance_per_collision": [0.0, 0.0, 0.0, 0.0], "ωB97M-V_limited_at_300_°C_by": "the reactants' meeting, so this is only a ceiling, and the need to line up can make the real rate far lower"}, "run_times": ["search over shapes, conformers and spins, with the learned potential OrbMol-v2, 4 runs (4 to 22 atoms): 12 to 64 s each on 4 vCPUs (AMD EPYC, Intel Xeon).", "ωB97X-D3(BJ) relaxations and vibrations, and single points in four functionals, in PySCF, 2 runs (16 to 22 atoms): 351 to 920 s each on 8 vCPUs (AMD EPYC).", "ωB97X-D3(BJ) relaxations and vibrations, and single points in four functionals, in PySCF, 2 runs (4 to 10 atoms): 14 to 86 s each on 4 vCPUs (AMD EPYC).", "search for a reaction's path, with the learned potential OrbMol-v2 (26 atoms): 624 s on 16 vCPUs (Intel Xeon).", "ωB97X-D3(BJ) single points along a path, in PySCF, 2 runs (26 atoms): 256 to 331 s each on 8 vCPUs (AMD EPYC).", "ωB97X-D3(BJ) relaxation of a complex, its vibrations, and single points in four functionals, in PySCF, 2 runs (26 atoms): 1,486 to 1,957 s each on 8 vCPUs (AMD EPYC).", "CCSD(T) in a triple-zeta basis, and MP2 in that and a quadruple-zeta one, in PySCF (22 atoms): 4,328 s on 32 vCPUs (AMD EPYC).", "CCSD(T) in a triple-zeta basis, and MP2 in that and a quadruple-zeta one, in PySCF, 2 runs (4 to 10 atoms): 5 to 103 s each on 4 vCPUs (AMD EPYC, Intel Xeon).", "CCSD(T) in a triple-zeta basis, and MP2 in that and a quadruple-zeta one, in PySCF (16 atoms): 986 s on 16 vCPUs (AMD EPYC)."]}